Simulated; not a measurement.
{"series": "Interstitials diffusing along the coincidence interface of RuAl(110) with O-terminated α-quartz SiO2(0001)", "what_changes": "the moving element", "about": "These values are gathered from the members' own records, and the series may have further members that aren't given here. A pair of members is compared in the methods that have both. The methods disagree on it if two put it in opposite orders, each by more than any stated margin, and it's otherwise too close to tell if one is within that margin. Signs are counted likewise. A percentage is null where the mean size is within the margin. Agreement between methods doesn't show that they're right.", "quantities": [{"quantity": "migration barrier in the easiest direction, in eV", "methods_and_checks": ["r²SCAN forms and saddles in the DFT code, from a learned potential's search, with the other methods as single points on those structures, scaled to their own lattices. They're at 0 K, with one defect in a small periodic cell. Each migration barrier counts from the lowest state in its own cell, so an interface that binds the mover can have a higher one than the crystal and still carry more. A migration barrier leaves out the cost of forming the defect. Antisites weren't sought beside a guest, while one of the host's own defects stands for any small group that was found with that atom less or more. Guests weren't tried inside the liner or cap. This sort missed its lab check, of activation energies along wires' interfaces. Differences between liners or caps were off by 0.39 eV, or 128% of their measured size. Real liners and caps are often amorphous, and ours are crystals. The clean interface already has Ru on sites of the crystal's Al (2.4 to 2.6 Å from the plane). Sites here are named by their atoms in the clean cell. So a guest or vacancy in such an atom's place is really on the other sublattice, and its binding includes that antisite's removal, while the other element in its place restores the crystal's order."], "members": [{"member": "H as an interstitial", "note": "For H as an interstitial, at the interface: its lowest form also has Al and O of the clean cell over 0.7 Å from any site, as when the guest pushes an atom aside or takes its place, or the other material flexes. Its routes don't pass that form, so its barriers assume equilibrium between the forms, and leaving it may take more. For H as an interstitial, at the interface: in r²SCAN, the cell without the defect is magnetic, which may be an artefact. For H as an interstitial, at the interface: the final single point at its lowest form is magnetic, which lowers it by 0.12 eV in r²SCAN, and it wasn't relaxed in that state. For H as an interstitial, at the interface: the final single point at its highest point along [1-10] is magnetic, which lowers it by 0.14 eV in r²SCAN, and it wasn't relaxed in that state.", "r²SCAN": 1.02, "PBEsol": 0.89, "RPBE": 0.92}, {"member": "B as an interstitial", "note": "For B as an interstitial, at the interface: its lowest form also has Al and O of the clean cell over 0.7 Å from any site, as when the guest pushes an atom aside or takes its place, or the other material flexes. The relaxed hops of its routes don't pass that form, so its barriers assume equilibrium between the forms, and leaving it may take more. For B as an interstitial, at the interface: in r²SCAN, the cell without the defect is magnetic, which may be an artefact. For B as an interstitial, at the interface: the final single point at its lowest form is magnetic, which lowers it by 0.14 eV in r²SCAN, and it wasn't relaxed in that state. For B as an interstitial, at the interface: the final single point at its highest point along [1-10] is magnetic, which lowers it by 0.09 eV in r²SCAN, and it wasn't relaxed in that state.", "r²SCAN": 1.85, "PBEsol": 1.63, "RPBE": 1.54}, {"member": "C as an interstitial", "note": "For C as an interstitial, at the interface: its lowest form also has Al of the clean cell over 0.7 Å from any site, as when the guest pushes an atom aside or takes its place, or the other material flexes. The relaxed hops of its routes don't pass that form, so its barriers assume equilibrium between the forms, and leaving it may take more. For C as an interstitial, at the interface: in r²SCAN, the cell without the defect is magnetic, which may be an artefact. For C as an interstitial, at the interface: the final single point at its lowest form is magnetic, which lowers it by 0.12 eV in r²SCAN, and it wasn't relaxed in that state. For C as an interstitial, at the interface: the final single point at its highest point along [1-10] is magnetic, which lowers it by 0.11 eV in r²SCAN, and it wasn't relaxed in that state.", "r²SCAN": 1.58, "PBEsol": 1.34, "RPBE": 1.42}, {"member": "N as an interstitial", "note": "For N as an interstitial, at the interface: in r²SCAN, the cell without the defect is magnetic, which may be an artefact. For N as an interstitial, at the interface: the final single point at its lowest form is magnetic, which lowers it by 0.15 eV in r²SCAN, and it wasn't relaxed in that state. For N as an interstitial, at the interface: the final single point at its highest point along [001] is magnetic, which lowers it by 0.12 eV in r²SCAN, and it wasn't relaxed in that state.", "r²SCAN": 2.04, "PBEsol": 1.84, "RPBE": 1.93}, {"member": "O as an interstitial", "note": "For O as an interstitial, at the interface: in r²SCAN, the cell without the defect is magnetic, which may be an artefact. For O as an interstitial, at the interface: the final single point at its lowest form is magnetic, which lowers it by 0.09 eV in r²SCAN, and it wasn't relaxed in that state. For O as an interstitial, at the interface: the final single point at its highest point along [1-10] is magnetic, which lowers it by 0.11 eV in r²SCAN, and it wasn't relaxed in that state.", "r²SCAN": 2.25, "PBEsol": 2.03, "RPBE": 2.04}, {"member": "F as an interstitial", "note": "For F as an interstitial, at the interface: in r²SCAN, the cell without the defect is magnetic, which may be an artefact. For F as an interstitial, at the interface: the final single point at its lowest form is magnetic, which lowers it by 0.13 eV in r²SCAN, and it wasn't relaxed in that state. For F as an interstitial, at the interface: the final single point at its highest point along [001] is magnetic, which lowers it by 0.10 eV in r²SCAN, and it wasn't relaxed in that state.", "r²SCAN": 1.76, "PBEsol": 1.81, "RPBE": 1.63}, {"member": "the Al interstitial", "note": "In the perfect crystal its lowest form is Al on Ru and what that has displaced, which in r²SCAN is 0.44 eV under the lowest listed one with no antisite. For the Al interstitial, at the interface: in r²SCAN, the cell without the defect is magnetic, which may be an artefact. For the Al interstitial, at the interface: the final single point at its lowest form is magnetic, which lowers it by 0.12 eV in r²SCAN, and it wasn't relaxed in that state. For the Al interstitial, at the interface: the final single point at its highest point along [1-10] is magnetic, which lowers it by 0.12 eV in r²SCAN, and it wasn't relaxed in that state.", "r²SCAN": 1.86, "PBEsol": 1.72, "RPBE": 1.71}, {"member": "the Ru interstitial", "note": "At the interface its lowest form is Ru on Al and what that has displaced, which in r²SCAN is 0.27 eV under the lowest listed one with no antisite. For the Ru interstitial, at the interface: its lowest form has an atom on another element's site, and might come apart. For the Ru interstitial, at the interface: its route along [001] passes a form with an atom on another element's site, and such routes weren't sought systematically. For the Ru interstitial, at the interface: in r²SCAN, the cell without the defect is magnetic, which may be an artefact. For the Ru interstitial, at the interface: the final single point at its lowest form is magnetic, which lowers it by 0.19 eV in r²SCAN, and it wasn't relaxed in that state. For the Ru interstitial, at the interface: the final single point at its highest point along [001] is magnetic, which lowers it by 0.10 eV in r²SCAN, and it wasn't relaxed in that state.", "r²SCAN": 2.46, "PBEsol": 2.58, "RPBE": 2.05}], "agreement": {"margin": 0.05, "all methods": {"on_each_member's_sign": {"agree": 8, "disagree": 0}, "on_each_pair's_order": {"agree": 23, "disagree": 2, "too_close_to_tell": 3}}, "PBEsol against r²SCAN": {"on_each_member's_sign": {"agree": 8, "disagree": 0}, "on_each_pair's_order": {"agree": 24, "disagree": 2, "too_close_to_tell": 2}, "mean_difference": -0.123, "mean_absolute_difference_as_percent_of_the_mean_size": 8.9, "mean_absolute_difference_in_changes_between_members_as_percent_of_their_mean_size": 29.4}, "RPBE against r²SCAN": {"on_each_member's_sign": {"agree": 8, "disagree": 0}, "on_each_pair's_order": {"agree": 25, "disagree": 1, "too_close_to_tell": 2}, "mean_difference": -0.198, "mean_absolute_difference_as_percent_of_the_mean_size": 10.7, "mean_absolute_difference_in_changes_between_members_as_percent_of_their_mean_size": 23.9}}}, {"quantity": "segregation energy of the lowest state, in eV (negative where it's bound)", "methods_and_checks": [{"for": ["H as an interstitial", "B as an interstitial", "C as an interstitial", "N as an interstitial", "O as an interstitial", "F as an interstitial", "the Ru interstitial"], "about": "r²SCAN forms and saddles in the DFT code, from a learned potential's search, with the other methods as single points on those structures, scaled to their own lattices. They're at 0 K, with one defect in a small periodic cell. Each migration barrier counts from the lowest state in its own cell, so an interface that binds the mover can have a higher one than the crystal and still carry more. A migration barrier leaves out the cost of forming the defect. Antisites weren't sought beside a guest, while one of the host's own defects stands for any small group that was found with that atom less or more. Guests weren't tried inside the liner or cap. This sort missed its lab check, of activation energies along wires' interfaces. Differences between liners or caps were off by 0.39 eV, or 128% of their measured size. Real liners and caps are often amorphous, and ours are crystals. The clean interface already has Ru on sites of the crystal's Al (2.4 to 2.6 Å from the plane). Sites here are named by their atoms in the clean cell. So a guest or vacancy in such an atom's place is really on the other sublattice, and its binding includes that antisite's removal, while the other element in its place restores the crystal's order."}, {"for": ["the Al interstitial"], "about": "r²SCAN forms and saddles in the DFT code, from a learned potential's search, with the other methods as single points on those structures, scaled to their own lattices. They're at 0 K, with one defect in a small periodic cell. Each migration barrier counts from the lowest state in its own cell, so an interface that binds the mover can have a higher one than the crystal and still carry more. A migration barrier leaves out the cost of forming the defect. Antisites weren't sought beside a guest, while one of the host's own defects stands for any small group that was found with that atom less or more. Guests weren't tried inside the liner or cap. This sort missed its lab check, of activation energies along wires' interfaces. Differences between liners or caps were off by 0.39 eV, or 128% of their measured size. Real liners and caps are often amorphous, and ours are crystals. The perfect crystal's energy, from which a segregation energy counts, is corrected to a cell of 432 sites, by r²SCAN's change there, in every method. The clean interface already has Ru on sites of the crystal's Al (2.4 to 2.6 Å from the plane). Sites here are named by their atoms in the clean cell. So a guest or vacancy in such an atom's place is really on the other sublattice, and its binding includes that antisite's removal, while the other element in its place restores the crystal's order."}], "members": [{"member": "H as an interstitial", "note": "For H as an interstitial, at the interface: its lowest form also has Al and O of the clean cell over 0.7 Å from any site, as when the guest pushes an atom aside or takes its place, or the other material flexes. Its routes don't pass that form, so its barriers assume equilibrium between the forms, and leaving it may take more. For H as an interstitial, at the interface: in r²SCAN, the cell without the defect is magnetic, which may be an artefact. For H as an interstitial, at the interface: the final single point at its lowest form is magnetic, which lowers it by 0.12 eV in r²SCAN, and it wasn't relaxed in that state. For H as an interstitial, at the interface: the final single point at its highest point along [1-10] is magnetic, which lowers it by 0.14 eV in r²SCAN, and it wasn't relaxed in that state.", "r²SCAN": -1.17, "PBEsol": -1.02, "RPBE": -1.05}, {"member": "B as an interstitial", "note": "For B as an interstitial, at the interface: its lowest form also has Al and O of the clean cell over 0.7 Å from any site, as when the guest pushes an atom aside or takes its place, or the other material flexes. The relaxed hops of its routes don't pass that form, so its barriers assume equilibrium between the forms, and leaving it may take more. For B as an interstitial, at the interface: in r²SCAN, the cell without the defect is magnetic, which may be an artefact. For B as an interstitial, at the interface: the final single point at its lowest form is magnetic, which lowers it by 0.14 eV in r²SCAN, and it wasn't relaxed in that state. For B as an interstitial, at the interface: the final single point at its highest point along [1-10] is magnetic, which lowers it by 0.09 eV in r²SCAN, and it wasn't relaxed in that state.", "r²SCAN": -1.47, "PBEsol": -1.24, "RPBE": -1.14}, {"member": "C as an interstitial", "note": "For C as an interstitial, at the interface: its lowest form also has Al of the clean cell over 0.7 Å from any site, as when the guest pushes an atom aside or takes its place, or the other material flexes. The relaxed hops of its routes don't pass that form, so its barriers assume equilibrium between the forms, and leaving it may take more. For C as an interstitial, at the interface: in r²SCAN, the cell without the defect is magnetic, which may be an artefact. For C as an interstitial, at the interface: the final single point at its lowest form is magnetic, which lowers it by 0.12 eV in r²SCAN, and it wasn't relaxed in that state. For C as an interstitial, at the interface: the final single point at its highest point along [1-10] is magnetic, which lowers it by 0.11 eV in r²SCAN, and it wasn't relaxed in that state.", "r²SCAN": -0.8, "PBEsol": -0.56, "RPBE": -0.62}, {"member": "N as an interstitial", "note": "For N as an interstitial, at the interface: in r²SCAN, the cell without the defect is magnetic, which may be an artefact. For N as an interstitial, at the interface: the final single point at its lowest form is magnetic, which lowers it by 0.15 eV in r²SCAN, and it wasn't relaxed in that state. For N as an interstitial, at the interface: the final single point at its highest point along [001] is magnetic, which lowers it by 0.12 eV in r²SCAN, and it wasn't relaxed in that state.", "r²SCAN": -1.53, "PBEsol": -1.38, "RPBE": -1.49}, {"member": "O as an interstitial", "note": "For O as an interstitial, at the interface: in r²SCAN, the cell without the defect is magnetic, which may be an artefact. For O as an interstitial, at the interface: the final single point at its lowest form is magnetic, which lowers it by 0.09 eV in r²SCAN, and it wasn't relaxed in that state. For O as an interstitial, at the interface: the final single point at its highest point along [1-10] is magnetic, which lowers it by 0.11 eV in r²SCAN, and it wasn't relaxed in that state.", "r²SCAN": -3.16, "PBEsol": -3.15, "RPBE": -3.16}, {"member": "F as an interstitial", "note": "For F as an interstitial, at the interface: in r²SCAN, the cell without the defect is magnetic, which may be an artefact. For F as an interstitial, at the interface: the final single point at its lowest form is magnetic, which lowers it by 0.13 eV in r²SCAN, and it wasn't relaxed in that state. For F as an interstitial, at the interface: the final single point at its highest point along [001] is magnetic, which lowers it by 0.10 eV in r²SCAN, and it wasn't relaxed in that state.", "r²SCAN": -5.14, "PBEsol": -5.07, "RPBE": -4.93}, {"member": "the Al interstitial", "note": "In the perfect crystal its lowest form is Al on Ru and what that has displaced, which in r²SCAN is 0.44 eV under the lowest listed one with no antisite. For the Al interstitial, at the interface: in r²SCAN, the cell without the defect is magnetic, which may be an artefact. For the Al interstitial, at the interface: the final single point at its lowest form is magnetic, which lowers it by 0.12 eV in r²SCAN, and it wasn't relaxed in that state. For the Al interstitial, at the interface: the final single point at its highest point along [1-10] is magnetic, which lowers it by 0.12 eV in r²SCAN, and it wasn't relaxed in that state. For the Al interstitial, in the perfect crystal: its lowest form has an atom on another element's site, and might come apart. For the Al interstitial, in the perfect crystal: its route in any direction passes a form with an atom on another element's site, and such routes weren't sought systematically.", "r²SCAN": -5.38, "PBEsol": -5.71, "RPBE": -5.02}, {"member": "the Ru interstitial", "note": "At the interface its lowest form is Ru on Al and what that has displaced, which in r²SCAN is 0.27 eV under the lowest listed one with no antisite. For the Ru interstitial, at the interface: its lowest form has an atom on another element's site, and might come apart. For the Ru interstitial, at the interface: its route along [001] passes a form with an atom on another element's site, and such routes weren't sought systematically. For the Ru interstitial, at the interface: in r²SCAN, the cell without the defect is magnetic, which may be an artefact. For the Ru interstitial, at the interface: the final single point at its lowest form is magnetic, which lowers it by 0.19 eV in r²SCAN, and it wasn't relaxed in that state. For the Ru interstitial, at the interface: the final single point at its highest point along [001] is magnetic, which lowers it by 0.10 eV in r²SCAN, and it wasn't relaxed in that state.", "r²SCAN": -4.3, "PBEsol": -4.69, "RPBE": -3.96}], "agreement": {"margin": 0.05, "all methods": {"on_each_member's_sign": {"agree": 8, "disagree": 0}, "on_each_pair's_order": {"agree": 28, "disagree": 0}}, "PBEsol against r²SCAN": {"on_each_member's_sign": {"agree": 8, "disagree": 0}, "on_each_pair's_order": {"agree": 28, "disagree": 0}, "mean_difference": 0.0162, "mean_absolute_difference_as_percent_of_the_mean_size": 6.8, "mean_absolute_difference_in_changes_between_members_as_percent_of_their_mean_size": 12.4}, "RPBE against r²SCAN": {"on_each_member's_sign": {"agree": 8, "disagree": 0}, "on_each_pair's_order": {"agree": 28, "disagree": 0}, "mean_difference": 0.198, "mean_absolute_difference_as_percent_of_the_mean_size": 6.9, "mean_absolute_difference_in_changes_between_members_as_percent_of_their_mean_size": 7.5}}}, {"quantity": "migration barrier in the easiest direction less the perfect crystal's, in eV"}, {"quantity": "activation energy of that mover's dilute flux in the easiest direction less the perfect crystal's, in eV (with the segregation energy counted)", "methods_and_checks": [{"for": ["H as an interstitial", "B as an interstitial", "C as an interstitial", "N as an interstitial", "O as an interstitial", "F as an interstitial", "the Ru interstitial"], "about": "r²SCAN forms and saddles in the DFT code, from a learned potential's search, with the other methods as single points on those structures, scaled to their own lattices. They're at 0 K, with one defect in a small periodic cell. Each migration barrier counts from the lowest state in its own cell, so an interface that binds the mover can have a higher one than the crystal and still carry more. A migration barrier leaves out the cost of forming the defect. Antisites weren't sought beside a guest, while one of the host's own defects stands for any small group that was found with that atom less or more. Guests weren't tried inside the liner or cap. This sort missed its lab check, of activation energies along wires' interfaces. Differences between liners or caps were off by 0.39 eV, or 128% of their measured size. Real liners and caps are often amorphous, and ours are crystals. The clean interface already has Ru on sites of the crystal's Al (2.4 to 2.6 Å from the plane). Sites here are named by their atoms in the clean cell. So a guest or vacancy in such an atom's place is really on the other sublattice, and its binding includes that antisite's removal, while the other element in its place restores the crystal's order."}, {"for": ["the Al interstitial"], "about": "r²SCAN forms and saddles in the DFT code, from a learned potential's search, with the other methods as single points on those structures, scaled to their own lattices. They're at 0 K, with one defect in a small periodic cell. Each migration barrier counts from the lowest state in its own cell, so an interface that binds the mover can have a higher one than the crystal and still carry more. A migration barrier leaves out the cost of forming the defect. Antisites weren't sought beside a guest, while one of the host's own defects stands for any small group that was found with that atom less or more. Guests weren't tried inside the liner or cap. This sort missed its lab check, of activation energies along wires' interfaces. Differences between liners or caps were off by 0.39 eV, or 128% of their measured size. Real liners and caps are often amorphous, and ours are crystals. The perfect crystal's energy, from which a segregation energy counts, is corrected to a cell of 432 sites, by r²SCAN's change there, in every method. The clean interface already has Ru on sites of the crystal's Al (2.4 to 2.6 Å from the plane). Sites here are named by their atoms in the clean cell. So a guest or vacancy in such an atom's place is really on the other sublattice, and its binding includes that antisite's removal, while the other element in its place restores the crystal's order."}], "members": [{"member": "H as an interstitial", "note": "For H as an interstitial, at the interface: its lowest form also has Al and O of the clean cell over 0.7 Å from any site, as when the guest pushes an atom aside or takes its place, or the other material flexes. Its routes don't pass that form, so its barriers assume equilibrium between the forms, and leaving it may take more. For H as an interstitial, at the interface: in r²SCAN, the cell without the defect is magnetic, which may be an artefact. For H as an interstitial, at the interface: the final single point at its lowest form is magnetic, which lowers it by 0.12 eV in r²SCAN, and it wasn't relaxed in that state. For H as an interstitial, at the interface: the final single point at its highest point along [1-10] is magnetic, which lowers it by 0.14 eV in r²SCAN, and it wasn't relaxed in that state.", "r²SCAN": -0.34, "PBEsol": -0.31, "RPBE": -0.32}, {"member": "B as an interstitial", "note": "For B as an interstitial, at the interface: its lowest form also has Al and O of the clean cell over 0.7 Å from any site, as when the guest pushes an atom aside or takes its place, or the other material flexes. The relaxed hops of its routes don't pass that form, so its barriers assume equilibrium between the forms, and leaving it may take more. For B as an interstitial, at the interface: in r²SCAN, the cell without the defect is magnetic, which may be an artefact. For B as an interstitial, at the interface: the final single point at its lowest form is magnetic, which lowers it by 0.14 eV in r²SCAN, and it wasn't relaxed in that state. For B as an interstitial, at the interface: the final single point at its highest point along [1-10] is magnetic, which lowers it by 0.09 eV in r²SCAN, and it wasn't relaxed in that state.", "r²SCAN": -0.99, "PBEsol": -0.98, "RPBE": -0.89}, {"member": "C as an interstitial", "note": "For C as an interstitial, at the interface: its lowest form also has Al of the clean cell over 0.7 Å from any site, as when the guest pushes an atom aside or takes its place, or the other material flexes. The relaxed hops of its routes don't pass that form, so its barriers assume equilibrium between the forms, and leaving it may take more. For C as an interstitial, at the interface: in r²SCAN, the cell without the defect is magnetic, which may be an artefact. For C as an interstitial, at the interface: the final single point at its lowest form is magnetic, which lowers it by 0.12 eV in r²SCAN, and it wasn't relaxed in that state. For C as an interstitial, at the interface: the final single point at its highest point along [1-10] is magnetic, which lowers it by 0.11 eV in r²SCAN, and it wasn't relaxed in that state.", "r²SCAN": -0.94, "PBEsol": -0.95, "RPBE": -0.75}, {"member": "N as an interstitial", "note": "For N as an interstitial, at the interface: in r²SCAN, the cell without the defect is magnetic, which may be an artefact. For N as an interstitial, at the interface: the final single point at its lowest form is magnetic, which lowers it by 0.15 eV in r²SCAN, and it wasn't relaxed in that state. For N as an interstitial, at the interface: the final single point at its highest point along [001] is magnetic, which lowers it by 0.12 eV in r²SCAN, and it wasn't relaxed in that state.", "r²SCAN": -1.47, "PBEsol": -1.34, "RPBE": -1.2}, {"member": "O as an interstitial", "note": "For O as an interstitial, at the interface: in r²SCAN, the cell without the defect is magnetic, which may be an artefact. For O as an interstitial, at the interface: the final single point at its lowest form is magnetic, which lowers it by 0.09 eV in r²SCAN, and it wasn't relaxed in that state. For O as an interstitial, at the interface: the final single point at its highest point along [1-10] is magnetic, which lowers it by 0.11 eV in r²SCAN, and it wasn't relaxed in that state.", "r²SCAN": -2.5, "PBEsol": -2.5, "RPBE": -2.37}, {"member": "F as an interstitial", "note": "For F as an interstitial, at the interface: in r²SCAN, the cell without the defect is magnetic, which may be an artefact. For F as an interstitial, at the interface: the final single point at its lowest form is magnetic, which lowers it by 0.13 eV in r²SCAN, and it wasn't relaxed in that state. For F as an interstitial, at the interface: the final single point at its highest point along [001] is magnetic, which lowers it by 0.10 eV in r²SCAN, and it wasn't relaxed in that state.", "r²SCAN": -3.5, "PBEsol": -3.38, "RPBE": -3.4}, {"member": "the Al interstitial", "note": "In the perfect crystal its lowest form is Al on Ru and what that has displaced, which in r²SCAN is 0.44 eV under the lowest listed one with no antisite. For the Al interstitial, at the interface: in r²SCAN, the cell without the defect is magnetic, which may be an artefact. For the Al interstitial, at the interface: the final single point at its lowest form is magnetic, which lowers it by 0.12 eV in r²SCAN, and it wasn't relaxed in that state. For the Al interstitial, at the interface: the final single point at its highest point along [1-10] is magnetic, which lowers it by 0.12 eV in r²SCAN, and it wasn't relaxed in that state. For the Al interstitial, in the perfect crystal: its lowest form has an atom on another element's site, and might come apart. For the Al interstitial, in the perfect crystal: its route in any direction passes a form with an atom on another element's site, and such routes weren't sought systematically.", "r²SCAN": -4.06, "PBEsol": -4.32, "RPBE": -3.69}, {"member": "the Ru interstitial", "note": "At the interface its lowest form is Ru on Al and what that has displaced, which in r²SCAN is 0.27 eV under the lowest listed one with no antisite. For the Ru interstitial, at the interface: its lowest form has an atom on another element's site, and might come apart. For the Ru interstitial, at the interface: its route along [001] passes a form with an atom on another element's site, and such routes weren't sought systematically. For the Ru interstitial, at the interface: in r²SCAN, the cell without the defect is magnetic, which may be an artefact. For the Ru interstitial, at the interface: the final single point at its lowest form is magnetic, which lowers it by 0.19 eV in r²SCAN, and it wasn't relaxed in that state. For the Ru interstitial, at the interface: the final single point at its highest point along [001] is magnetic, which lowers it by 0.10 eV in r²SCAN, and it wasn't relaxed in that state.", "r²SCAN": -1.91, "PBEsol": -2.18, "RPBE": -1.98}], "agreement": {"margin": 0.05, "all methods": {"on_each_member's_sign": {"agree": 8, "disagree": 0}, "on_each_pair's_order": {"agree": 27, "disagree": 0, "too_close_to_tell": 1}}, "PBEsol against r²SCAN": {"on_each_member's_sign": {"agree": 8, "disagree": 0}, "on_each_pair's_order": {"agree": 27, "disagree": 0, "too_close_to_tell": 1}, "mean_difference": -0.0313, "mean_absolute_difference_as_percent_of_the_mean_size": 5.3, "mean_absolute_difference_in_changes_between_members_as_percent_of_their_mean_size": 11.0}, "RPBE against r²SCAN": {"on_each_member's_sign": {"agree": 8, "disagree": 0}, "on_each_pair's_order": {"agree": 27, "disagree": 0, "too_close_to_tell": 1}, "mean_difference": 0.139, "mean_absolute_difference_as_percent_of_the_mean_size": 8.0, "mean_absolute_difference_in_changes_between_members_as_percent_of_their_mean_size": 10.6}}}]}